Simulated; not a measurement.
{"formula": "Fr2HgCl2F2", "space_group": "I4/mmm", "property": "effective masses", "method": {"name": "r²SCAN+rVV10 without spin–orbit coupling or phonons, as the bare bands' conductivity masses, averaged over each edge's carriers at 300 K", "program": "The DFT code and BoltzTraP2 26.3.1", "known_error": "In our tests against HSE06 with spin–orbit coupling, r²SCAN's mean masses were 8% off for the electrons of 12 semiconductors and 13% off for the holes of nine, which were mostly too light."}, "notes": ["A carrier's mass is the harmonic mean over directions.", "The distance to the next band is the least at one k-point, among the states within 0.1 eV of the edge.", "Spin–orbit coupling on its heavy atoms can change the masses markedly.", "Values are capped at 50 mₑ. A heavier mass is only rough, and the interpolation's noise can make it far too light.", "Coordinates of k are in the reciprocal axes of the conventional cell.", "The remaining notes are on the crystal's structure and ground state.", "Nearly all the compounds of Fr from which the hull is built are copies of like elements' compounds, so a missing competing phase is likelier than usual.", "The gap of a halide in r²SCAN+rVV10 is typically 25 to 35% too narrow, by our tests."], "structure": {"cell": {"a": 4.946, "c": 16.038}, "sites": [["Fr", "4e", 0, 0, 0.3775], ["Hg", "2a", 0, 0, 0], ["Cl", "4e", 0, 0, 0.1546], ["F", "4c", 0, 0.5, 0]], "relaxed_in": "r²SCAN+rVV10", "starting_structure": "a guess, made by putting other elements into another crystal's structure, with its cell estimated from like compounds, by learned potentials and a fit to DFT's volumes"}, "values": {"electron_mass_mₑ": 0.52, "electron_masses_by_direction_mₑ": {"in the ab plane": 0.71, "along c": 0.34}, "electron_density_of_states_mass_mₑ": 0.54, "effective_density_of_conduction_states_at_300_K_per_cm3": 1e+19, "conduction_bottom_at": "Γ", "distance_to_the_next_conduction_band_eV": 3.44, "hole_mass_mₑ": 2.6, "hole_masses_by_direction_mₑ": {"in the ab plane": 1.7, "along c": "over 50"}, "hole_density_of_states_mass_mₑ": 4.4, "effective_density_of_valence_states_at_300_K_per_cm3": 2.3e+20, "valence_top_at": "zone-boundary point k = (0.5, 0.5, 0.5)", "distance_to_the_next_valence_band_eV": 0.44}, "ground_state": {"method": "r²SCAN+rVV10", "program": "dft", "energy_above_hull_meV_per_atom": 0, "magnetic_order": "none"}, "notes_on_the_results": {"notes": ["Holes, whose edge lies at the zone-boundary point k = (0.5, 0.5, 0.5): 1.73 mₑ in the ab plane and 800 along c, with a harmonic mean of 2.60. Their density-of-states mass, with all bands and valleys, is 4.35 mₑ. At the edge's own wavevector, the next band lies 0.44 eV lower. Among the states within 0.1 eV of the edge, that vertical distance is no smaller."]}, "run_times": {"this_property": ["r²SCAN+rVV10 single point with band energies, 3 runs (7 atoms, 75 k-points): from 18 s (bands at 1 k-point) to 28 s (bands at 43 k-points) on 4 vCPUs (Intel Xeon), summing to 73 s.", "r²SCAN+rVV10 single point with band energies, 4 runs (7 atoms, 75 k-points): from 13 s (bands at 178 k-points) to 25 s (bands at 257 k-points) on 16 vCPUs (Intel Xeon), summing to 80 s.", "BoltzTraP2, band interpolation and Boltzmann transport (7 atoms, 3 bands, 476 irreducible k-points): 12 s on 4 vCPUs (Intel Xeon).", "Together these used 27 vCPU-minutes."]}}